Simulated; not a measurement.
{"reaction": "TiF4 + SiH3 → TiF3 + SiH3F", "what": "Abstraction in the gas: SiH3 takes F from Ti.", "about": "One reaction of two uncharged molecules in the gas. The first is a precursor for atomic layer or chemical vapour deposition, a fragment of one or the product of its earlier exchanges, and the other a co-reactant, etchant, by-product or radical that it may meet. Such reactions run where doses overlap, and are only analogues of those on a surface. The reaction was listed by rule, so the same pair may react faster in another way, and its molecules may never have been made. Each is taken as a monomer, though some, such as BH3 and many of Al's, dimerise. Formulas show which atoms are joined, and no multiple bonds.", "method": {"program": "PySCF 2.15.1, in Gaussian basis sets with density fitting. Elements beyond Kr have scalar-relativistic core potentials, and lighter ones no relativity.", "search": "The learned potential OrbMol-v2 searched each molecule's shapes, conformers and spins. It sought the path from random guesses with the bonds half made, and by drawing the free molecules together, and followed each saddle down on both sides. Isomers of one complex are taken to interconvert freely.", "structures": "The lowest few forms of each molecule and the lowest path's saddles were relaxed in ωB97X-D3(BJ), in def2-TZVP with def2-SVP on C and H. So were that path's intermediates, and the reactants' complex and the deepest one where the potential binds them by over 34 kJ/mol, in one whole spin. That functional also gave the harmonic vibrations (by finite differences), the dipoles, the Mayer bond orders and the Hirshfeld charges, whose free atoms are spherical, spin-restricted Hartree–Fock ones.", "energies": "Single points on those structures in def2-TZVPD, with no counterpoise correction. ωB97M-V is the main method, and each molecule has the spin that is lowest in it. Open shells are unrestricted, and so is a singlet saddle, pair's complex or molecule with a partly filled d shell, where ωB97X-D3(BJ) finds that lower. Those states were tested for stability only in that functional, from which the others start. The d⁰ molecules of Cr, Ru and Os were tested too, unless a doubt says otherwise, but are taken as open shells only where all four functionals prefer that by 8 kJ/mol or more, since exact exchange favours it. Other singlet molecules are restricted and untested. r²SCAN has no exact exchange, and usually puts barriers too low. Spin–orbit coupling is left out, but for the levels of free O, OH and halogen atoms, which are from separate first-order PBE0 runs in our DFT code.", "CCSD(T)": "On restricted Hartree–Fock orbitals with a frozen core, in def2-TZVPP, plus MP2's change on going to def2-QZVPP. It isn't extrapolated to a complete basis. Transition metals' outer s and p shells, and the d shells of Ga to Br and In to I, are correlated in these valence bases with no counterpoise correction, which overbinds their saddles and complexes (by up to 26 kJ/mol, or 39%, in a few tests in MP2).", "thermal_terms": "Ideal gases at 1 bar, of rigid rotors with unscaled harmonic vibrations, each in one conformer. The entropy of modes under about 100 cm⁻¹ is damped by Grimme's formula. All the methods share these terms.", "rates": "Transition-state theory from the free reactants over each saddle, with Eckart's tunnelling. That is in series with their meeting, as hard spheres 5 Å across, and with the products' parting, by detailed balance with such a meeting (or for a single product, with its falling apart at kT/h). They're forward rates, in the limit of high pressure, with any complex in a steady state. An error of 10 kJ/mol changes one eightfold at 300 °C. The shared entropies' error can be tenfold too, and isn't in the spread."}, "known_errors": ["Against measurements on small molecules, ωB97M-V missed three of our five marks. Its reaction enthalpies are off by 7 kJ/mol on average (8%) in 27 cases with no transition metal, which passed, and by 20 (24%) in 14 with one, which missed. Its 16 rates of abstraction are off threefold on average, which passed. Its 12 other rates are off twentyfold, and their changes between like cases by 106%, which missed. The worst are its only two of transition metals: Ti(NMe2)4 with NH3 is ten million times too slow, for no known reason, and Fe(CO)4 with H2, which changes spin, 20,000 times too fast. Its 20 activation energies are off by 7 kJ/mol (42%), which missed. In that order CCSD(T), which lacks that Ti case, is off by 6%, 16%, elevenfold, eightfold and 21%. Four more cases have no calculated rate. Nearly all the rates are of silanes and germanes, and none is of Mo, W, Ru, Rh or Ir, nor of an exchange between centres, a silylation, an addition to an oxo or a transfer of O.", "In 47 random cases with a rate, most of them small, a separate search from other random starts gave one over ten times higher in 1 (2%), by 300,000 times, and over ten times lower in 2.", "DFT refines only the potential's lowest saddle for a stage, unless that fails. "], "molecules": {"TiF4": {"spin": "singlet", "reacting_bonds": ["Ti–F 1.74 Å, order 0.98"], "dipole_D": 0.0, "symmetry_number": 12}, "SiH3": {"spin": "doublet", "dipole_D": 0.01, "symmetry_number": 3}, "TiF3": {"spin": "doublet", "dipole_D": 0.01, "symmetry_number": 6}, "SiH3F": {"spin": "singlet", "reacting_bonds": ["Si–F 1.61 Å, order 1.06"], "charges_e": ["Si +0.43"], "dipole_D": 1.32, "symmetry_number": 3}}, "reaction_enthalpy_at_298_K_kJ_mol": {"ωB97M-V": -95.1, "PW6B95-D3(BJ)": -84.7, "PBE0-D3(BJ)": -66.2, "r²SCAN-D4": -30.7, "CCSD(T)": -82.9, "range": "64.4 kJ/mol, 90% of their mean size", "signs": "agree"}, "of_which_zero_point_kJ_mol": 6.9, "reaction_entropy_at_298_K_J_mol_K": 16.4, "ωB97M-V_reaction_free_energy_at_1_bar_kJ_mol": {"100 °C": -101.1, "200 °C": -102.3, "300 °C": -103.3, "400 °C": -104.2}, "paths": [{"whole_spin": "doublet", "tries": 192, "path": "The lowest found. A lower one may exist.", "stages": [{"saddle_between": "the reactants' complex and the products' complex, by descents in DFT", "imaginary_mode_cm-1": "211i", "enthalpy_over_the_free_reactants_at_298_K_kJ_mol": {"ωB97M-V": 23.4, "PW6B95-D3(BJ)": 16.6, "PBE0-D3(BJ)": 21.1, "r²SCAN-D4": 19.7, "CCSD(T)": 32.6, "range": "16.0 kJ/mol, 71% of their mean size", "signs": "agree"}, "of_which_zero_point_kJ_mol": 7.0, "entropy_at_298_K_J_mol_K": -125.1, "parting": ["Ti–F 1.86 Å, order 0.65"], "forming": ["Si–F 2.25 Å, order 0.24"], "other_bonds_between_the_two": ["Ti–Si 2.74 Å, order 0.49"], "charge_on_the_first_reactants_atoms_e": -0.2, "spin_on_them": 0.52, "structure_Å": "Ti 0.00 0.00 0.00; F -0.47 0.95 1.41; F -0.88 0.57 -1.40; F 0.11 -1.86 -0.14; F 1.74 0.28 -0.06; Si -1.74 -1.78 1.13; H -2.25 -2.81 0.20; H -0.95 -2.30 2.27; H -2.83 -0.87 1.57"}], "lowest_complexes_found": [{"what": "the products' complex", "enthalpy_over_the_free_reactants_at_298_K_kJ_mol": {"ωB97M-V": -137.6, "PW6B95-D3(BJ)": -125.0, "PBE0-D3(BJ)": -100.2, "r²SCAN-D4": -60.2, "range": "77.4 kJ/mol, 73% of their mean size", "signs": "agree"}, "entropy_at_298_K_J_mol_K": -120.6, "parting": ["Ti–F 2.12 Å, order 0.23"], "forming": ["Si–F 1.68 Å, order 0.77"], "charge_on_the_first_reactants_atoms_e": -0.27, "spin_on_them": 0.99}, {"what": "the reactants' complex", "enthalpy_over_the_free_reactants_at_298_K_kJ_mol": {"ωB97M-V": -0.3, "PW6B95-D3(BJ)": -9.6, "PBE0-D3(BJ)": -8.0, "r²SCAN-D4": -8.9, "range": "9.3 kJ/mol, of values near zero", "signs": "too near zero to tell"}, "entropy_at_298_K_J_mol_K": -118.3, "parting": ["Ti–F 1.76 Å, order 0.96"], "forming": ["Si–F 3.17 Å, order 0.00"], "other_bonds_between_the_two": ["Ti–Si 3.12 Å, order 0.25"], "charge_on_the_first_reactants_atoms_e": -0.14, "spin_on_them": 0.24}]}], "rates": {"°C": [100, 200, 300, 400], "log10_rate_constant_cm3_per_molecule_and_s": {"ωB97M-V": [-16.3, -15.4, -14.9, -14.4], "PW6B95-D3(BJ)": [-15.3, -14.7, -14.2, -13.9], "PBE0-D3(BJ)": [-15.9, -15.2, -14.6, -14.3], "r²SCAN-D4": [-15.8, -15.0, -14.5, -14.1], "CCSD(T)": [-17.6, -16.5, -15.7, -15.1], "range": [2.3, 1.8, 1.5, 1.2]}, "ωB97M-V_log10_chance_per_collision": [-6.9, -6.1, -5.6, -5.2], "ωB97M-V_limited_at_300_°C_by": "a saddle", "ωB97M-V_tunnelling_factor_at_the_highest_saddle": [1.0, 1.0, 1.0, 1.0]}, "run_times": ["search over shapes, conformers and spins, with the learned potential OrbMol-v2, 4 runs (4 to 5 atoms): 12 to 16 s each on 4 vCPUs (AMD EPYC, Intel Xeon).", "ωB97X-D3(BJ) relaxations and vibrations, and single points in four functionals, in PySCF (5 atoms): 105 s on 8 vCPUs (AMD EPYC).", "ωB97X-D3(BJ) relaxations and vibrations, and single points in four functionals, in PySCF, 2 runs (4 to 5 atoms): 22 to 30 s each on 4 vCPUs (AMD EPYC).", "ωB97X-D3(BJ) relaxations and vibrations, and single points in four functionals, in PySCF (4 atoms): 123 s on 16 vCPUs (AMD EPYC).", "search for a reaction's path, with the learned potential OrbMol-v2, 2 runs (9 atoms): 115 to 148 s each on 16 vCPUs (AMD EPYC, Intel Xeon).", "ωB97X-D3(BJ) saddle search and vibrations, and single points in four functionals, in PySCF (9 atoms): 2,354 s on 8 vCPUs (AMD EPYC).", "ωB97X-D3(BJ) relaxation of a complex, its vibrations, and single points in four functionals, in PySCF, 2 runs (9 atoms): 680 to 829 s each on 8 vCPUs (AMD EPYC, Intel Xeon).", "CCSD(T) in a triple-zeta basis, and MP2 in that and a quadruple-zeta one, in PySCF (9 atoms): 6,570 s on 16 vCPUs (AMD EPYC).", "CCSD(T) in a triple-zeta basis, and MP2 in that and a quadruple-zeta one, in PySCF, 2 runs (4 to 5 atoms): 162 to 515 s each on 8 vCPUs (AMD EPYC).", "CCSD(T) in a triple-zeta basis, and MP2 in that and a quadruple-zeta one, in PySCF, 2 runs (4 to 5 atoms): 16 to 18 s each on 4 vCPUs (AMD EPYC)."]}